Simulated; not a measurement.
{"title": "Ordered monolayers of R–NH₂ (R = octyl) on bare ZrN(100)", "method": "Plane-wave PAW DFT in VASP 6.6.1, at 0 K with no vibrations. rev-vdW-DF2 relaxed the structures, and r²SCAN+rVV10, optB88-vdW and BEEF-vdW are single points on those. The three vdW-DFs use VASP's recommended PAW datasets at 500 eV, and r²SCAN+rVV10 harder ones at 600 eV. The single points have real-space projectors, a dipole correction and on a metal a finer mesh of k-points than the relaxations. Smearing is Gaussian, of 0.15 eV on a metal and otherwise 0.03, and energies are extrapolated to none. At each density, rigid molecules with extended chains were packed from random starts, the learned potential PET-MAD-S with D3 relaxed and varied the best of those, and DFT relaxed the lowest few. The free molecule is the lowest of up to four conformers, with its chain extended.", "known_errors": "This kind of calculation missed our marks against measured monolayers, each of which was compared at its measured density, or else at the one with the lowest energy per molecule. For 33 layers the change of work function was off by 0.5 to 0.6 eV (69 to 87%, by the functional), mostly too negative, which is about as poor as guessing one value. Only 8 of those were measured from a clean face, and there rev-vdW-DF2 was off by 0.4 eV (56%). The tilts of 22 were off by 23° (109%), mostly too large. The thicknesses of 13 were off by 18%, and the densities of 18 by 19%, both mostly too small. The energies are unchecked. A second, harder search of 55 random layers found a packing over 0.1 eV lower for 3 of them, by up to 0.3 eV (16%). It moved their changes of work function, which depend strongly on the packing, by about 0.14 eV (12%) on average, and by up to 1.6 eV. Finer k-points moved 16 layers' energies by at most 0.02 eV (0.3% on average). The layer is a perfect crystal with at most three molecules in its cell, on a flat face. So small a cell can space the heads unevenly, which overstates a layer's crowding. A real layer has disordered chains, domains and pinholes, and may rebuild the face, as thiolates do on Cu, Ag and Au by binding adatoms. The search started from the stated form of the head, with acidic protons free to move, so another form may be lower. No barrier to forming the layer, or to its falling apart, was calculated. The energies leave out the entropy that a gas loses on binding, and any solvent, so they don't by themselves say which density forms. ", "face": {"name": "bare ZrN(100)", "made": "The slab was cut from the bulk crystal, with 4 atomic layers. The lowest 2 are held at the bulk's places. It keeps the lattice constants of r²SCAN+rVV10, and was relaxed again in each layer's own cell.", "known_error": "This slab is thin: with four more planes, one layer's change of work function went from 0.13 to 0.28 eV, and the energy moved by at most 0.05 eV (4%)."}, "molecule": {"formula": "C₈H₁₉N", "smiles": "NCCCCCCCC", "R": "octyl"}, "equation": "R–NH₂ → RNH₂*", "notation": "* marks what is on the face, and a negative energy is downhill from the clean face and the gas. A tilt is from the face's normal, and the thickness runs from the clean face's highest atom to each molecule's highest, both other than H, and is averaged over the cell's molecules. The change of work function is that of the vacuum level over the face, against that under the slab.", "layers": [{"molecules_per_nm²": 4.77, "area_per_molecule_Å²": 21.0, "molecules_in_the_cell": 1, "k_points": "9×9", "energy_of_the_equation_per_molecule_eV": {"rev-vdW-DF2": -1.51, "r²SCAN+rVV10": -1.59, "optB88-vdW": -1.82, "BEEF-vdW": -1.21}, "energy_per_area_in_rev-vdW-DF2_eV_per_nm²": -7.2, "change_of_work_function_eV": {"r²SCAN+rVV10": -1.37}, "work_function_of_the_clean_slab_eV": {"rev-vdW-DF2": 2.73, "r²SCAN+rVV10": 2.28, "optB88-vdW": 2.71, "BEEF-vdW": 2.71}, "tilt_of_each_tail_degrees": [27], "thickness_Å": 11.4, "gauche_bonds_within_the_cell's_tails": 0, "each_molecule's_bonds_to_the_face_Å": ["N–Zr 2.45"], "packings_relaxed_with_the_potential": 58, "DFT's_other_packings_above_it_eV_per_molecule": [0.0, 0.01]}, {"molecules_per_nm²": 3.82, "area_per_molecule_Å²": 26.2, "molecules_in_the_cell": 2, "k_points": "4×9", "energy_of_the_equation_per_molecule_eV": {"rev-vdW-DF2": -1.56, "r²SCAN+rVV10": -1.66, "optB88-vdW": -1.88, "BEEF-vdW": -1.14}, "energy_per_area_in_rev-vdW-DF2_eV_per_nm²": -6.0, "change_of_work_function_eV": {"r²SCAN+rVV10": -1.2}, "work_function_of_the_clean_slab_eV": {"rev-vdW-DF2": 2.73, "r²SCAN+rVV10": 2.29, "optB88-vdW": 2.7, "BEEF-vdW": 2.7}, "tilt_of_each_tail_degrees": [50, 50], "thickness_Å": 8.9, "gauche_bonds_within_the_cell's_tails": 0, "each_molecule's_bonds_to_the_face_Å": ["N–Zr 2.46", "N–Zr 2.45"], "packings_relaxed_with_the_potential": 80, "DFT's_other_packings_above_it_eV_per_molecule": [0.0, 0.03]}, {"molecules_per_nm²": 3.18, "area_per_molecule_Å²": 31.4, "molecules_in_the_cell": 1, "k_points": "6×10", "energy_of_the_equation_per_molecule_eV": {"rev-vdW-DF2": -1.59, "r²SCAN+rVV10": -1.69, "optB88-vdW": -1.89, "BEEF-vdW": -1.22}, "energy_per_area_in_rev-vdW-DF2_eV_per_nm²": -5.1, "change_of_work_function_eV": {"r²SCAN+rVV10": -0.96}, "work_function_of_the_clean_slab_eV": {"rev-vdW-DF2": 2.73, "r²SCAN+rVV10": 2.28, "optB88-vdW": 2.7, "BEEF-vdW": 2.7}, "tilt_of_each_tail_degrees": [56], "thickness_Å": 8.1, "gauche_bonds_within_the_cell's_tails": 0, "each_molecule's_bonds_to_the_face_Å": ["N–Zr 2.45"], "packings_relaxed_with_the_potential": 66, "DFT's_other_packings_above_it_eV_per_molecule": [0.01, 0.1]}], "between_the_densities": {"molecules_per_nm²_with_the_lowest_energy_per_molecule": {"rev-vdW-DF2": 3.18, "r²SCAN+rVV10": 3.18, "optB88-vdW": 3.18, "BEEF-vdW": 3.18}, "one_density_is_within_0.05_eV_of_the_lowest_in_every_method": true, "energy_of_each_added_molecule_eV": {"from 3.18 to 3.82 per nm²": {"rev-vdW-DF2": -1.4, "r²SCAN+rVV10": -1.5, "optB88-vdW": -1.8, "BEEF-vdW": -0.8}, "from 3.82 to 4.77 per nm²": {"rev-vdW-DF2": -1.3, "r²SCAN+rVV10": -1.3, "optB88-vdW": -1.6, "BEEF-vdW": -1.5}}, "note": "An added molecule's energy is a small difference between two layers, which magnifies their errors several times."}, "structure_of_one_layer": {"molecules_per_nm²": 4.77, "cell_Å": [[4.488, 0.898, 0.0], [-0.898, 4.488, 0.0], [0.0, 0.0, 36.0]], "atoms_Å": ["Zr -0.45 2.24 1.00 held", "N 1.80 2.69 1.00 held", "Zr 1.80 2.69 3.29 held", "N -0.45 2.24 3.29 held", "Zr -0.45 2.24 5.61", "N 1.80 2.69 5.60", "Zr 1.80 2.69 7.79", "N 2.25 0.45 7.94", "Zr 2.24 0.45 1.00 held", "N 0.00 0.00 1.00 held", "Zr 0.00 0.00 3.29 held", "N 2.24 0.45 3.29 held", "Zr 2.25 0.45 5.61", "N 0.00 -0.00 5.61", "Zr -0.00 0.00 7.87", "N -0.44 2.24 7.95", "N 3.91 5.51 10.30", "C 3.26 4.64 11.29", "C 4.07 4.43 12.57", "C 3.39 3.53 13.59", "C 4.25 3.27 14.82", "C 3.59 2.37 15.86", "C 4.47 2.10 17.08", "C 3.80 1.23 18.14", "C 4.69 0.96 19.35", "H 3.83 6.50 10.55", "H 4.92 5.31 10.24", "H 3.05 3.67 10.81", "H 2.27 5.09 11.53", "H 5.05 3.99 12.29", "H 4.30 5.42 13.03", "H 3.12 2.57 13.11", "H 2.43 3.99 13.90", "H 5.21 2.81 14.50", "H 4.53 4.24 15.29", "H 2.64 2.84 16.20", "H 3.31 1.41 15.39", "H 4.77 3.07 17.54", "H 5.42 1.62 16.75", "H 3.50 0.27 17.68", "H 2.86 1.71 18.47", "H 4.95 1.89 19.87", "H 5.63 0.46 19.06", "H 4.18 0.31 20.09"]}, "run_times": ["rev-vdW-DF2 relaxation of a molecule in VASP, with the learned potential PET-MAD-S choosing the steps, 2 runs (28 atoms): 209 to 240 s each on 32 vCPUs (AMD EPYC, Intel Xeon).", "single points of a molecule in VASP, in rev-vdW-DF2, optB88-vdW, BEEF-vdW (28 atoms): 288 s on 32 vCPUs (AMD EPYC).", "single points of a molecule in VASP, in r²SCAN+rVV10 (28 atoms): 267 s on 32 vCPUs (AMD EPYC).", "search over packings with the learned potential PET-MAD-S and D3, 2 runs (44 to 52 atoms): 202 to 215 s each on 16 vCPUs (AMD EPYC).", "rev-vdW-DF2 relaxation in VASP, with the learned potential PET-MAD-S choosing the steps, 10 runs (16 to 44 atoms): 381 to 1,181 s each on 16 vCPUs (AMD EPYC, Intel Xeon).", "single points in VASP, in rev-vdW-DF2, optB88-vdW, BEEF-vdW, 5 runs (16 to 44 atoms): 903 to 2,174 s each on 16 vCPUs (AMD EPYC).", "single points in VASP, in r²SCAN+rVV10, 6 runs (16 to 96 atoms): 1,357 to 2,780 s each on 32 vCPUs (AMD EPYC, Intel Xeon).", "single points in VASP, in rev-vdW-DF2, with spin (44 atoms): 804 s on 16 vCPUs (AMD EPYC).", "search over packings with the learned potential PET-MAD-S and D3 (96 atoms): 465 s on 32 vCPUs (AMD EPYC).", "rev-vdW-DF2 relaxation in VASP, with the learned potential PET-MAD-S choosing the steps, 6 runs (52 to 96 atoms): 804 to 1,718 s each on 32 vCPUs (AMD EPYC, Intel Xeon).", "single points in VASP, in rev-vdW-DF2, optB88-vdW, BEEF-vdW, 3 runs (52 to 96 atoms): 2,088 to 4,576 s each on 32 vCPUs (AMD EPYC).", "single points in VASP, in rev-vdW-DF2, with spin, 2 runs (52 to 96 atoms): 704 to 1,158 s each on 32 vCPUs (AMD EPYC)."]}